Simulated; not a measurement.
{"material": "Pm-3m PdCu₃(100) on C2/c YNbO₄(010)", "family": "metals on semiconductors and insulators", "design": {"substrate": "YNbO4", "film": "PdCu3", "fit": 1}, "method": "One abrupt interface between two stoichiometric slabs in vacuum, at 0 K, with the film strained to the substrate. Indices are on the axes of each space group's standard setting. Each crystal was relaxed beforehand in r²SCAN+rVV10 in VASP. The learned potential PET-MAD ranked its faces and endings, and with D3 chose the arrangement, and but for magnetic metals and some other magnets set the film's thinning and inner displacements and each slab's far face, which DFT holds as they are. r²SCAN+rVV10 in our DFT code (PAW, 480 eV, dipole correction) relaxed up to 6 Å on each side of the interface, and the same atoms of each slab alone, for up to three pairs of endings. The values are those of the pair with the highest work of separation less the cost of its two cuts, which is the potential's less what the bare slabs gain in DFT. Band edges are those of the unstrained bulk crystals in HSE06, plus any spin–orbit shift from r²SCAN in VASP, lined up by the atoms' potentials in each slab's middle, and followed to the interface along any field there.", "check_against_measurements": {"summary": "The barriers were compared with published measurements on 249 pairs, whatever face was measured and with a pair's two barriers related by its measured gap, and were 0.45 eV off for electrons and 0.53 for holes (root mean square), with the largest misses on wide gaps. Their differences between two substrates under one metal beat predicting none, though for electrons only narrowly without the gaps of over 5 eV, but those between two metals on one substrate didn't: they were 0.44 eV off against 0.38, though 70% of those measured at 0.2 eV or more had the right sign. The works were compared with those of 62 pairs, mostly from liquid drops on ceramics or glass and then raised by 28% (the median by which the solid metals' calculated surface energies exceed their liquids' measured surface tensions), and were 0.76 J/m² too high on average, most of all on nitrides, SiC and diamond, and their differences were worse than predicting none (1.04 against 0.54 J/m²). The dipole is unchecked. Where two metals' barriers were calculated to differ by 0.65 eV or more, the measured difference was typically a third of that, so a ranking of metals is the calculation's, and may not hold in real contacts. The 25 electron barriers that were calculated at 0.6 eV or less, with 1.5 eV or more for holes, were 0.5 eV too low on average. About a fifth of the library was added after this comparison: most of its magnets, ordered alloys and semimetals, every crystal of over 24 atoms, and those with Pr, Nd or a noble gas. Eleven electron barriers with those metals, seven of them Cr's, were then 0.77 eV off, or 0.43 without Cr on BN, which was 2.2 eV too low. Three more were stopped unfinished.", "properties": {"electron barrier": {"bar": "missed, with an error in a change of substrate of 0.63 eV, against a bar of 0.40 and 1.31 for predicting no change", "least_change_taken_as_resolved": "0.65 eV"}, "hole barrier": {"bar": "missed, with an error in a change of substrate of 0.80 eV, against a bar of 0.40 and 1.71 for predicting no change", "least_change_taken_as_resolved": "0.8 eV"}}, "failed": {"a barrier's change between two metals on one substrate": "an error of 0.44 eV, against a bar of 0.40 and 0.38 for predicting no change", "work of separation": "an error in a change of 1.04 J/m², against a bar of 0.45 and 0.54 for predicting no change"}}, "known_limit": "Against measurements of liquid metals on crystals with a gap, this method's works of separation did worse than predicting no change. They are those of ideal, clean faces, and can be many times the measured ones, above all on diamond, SiC and nitrides. Our DFT code often warns that a k-mesh, which is shifted off Γ, lacks the crystal's symmetry. For 107 bulk crystals with that warning, the HSE06 gaps were within 0.1 eV of VASP's. Its effect on the slabs is untested.", "warnings": ["Nothing tests how far the two crystals would react in time, or whether this interface could be grown. Other faces, endings or oxygen contents can give very different values."], "substrate": {"formula": "YNbO4", "space_group": "C2/c", "lattice_lengths_A": [7.042, 10.927, 5.073], "face": "(010)", "cells_in_the_ending": 1, "outer_planes_before_relaxing": "O₂, YNb at 1.0 Å, O₂ at 2.0 Å, O₂ at 2.7 Å", "on_the_relaxed_bare_face": "each element's outermost atom lies at a depth of 0.0 Å for O, 1.0 Å for Y and 1.1 Å for Nb", "hse06_gap_eV": 5.18, "r2scan_rvv10_gap_without_spin_orbit_coupling_eV": 4.1, "spin_orbit_coupling_included": true, "bare_ionisation_energy_eV": 8.47, "bare_electron_affinity_eV": 3.29}, "film": {"formula": "PdCu3", "space_group": "Pm-3m", "lattice_lengths_A": [3.665, 3.665, 3.665], "face": "(100)", "cells_in_the_ending": 1, "outer_planes_before_relaxing": "PdCu, Cu₂ at 1.8 Å", "on_the_relaxed_bare_face": "each element's outermost atom lies at a depth of 0.0 Å for Pd and 0.2 Å for Cu", "note": "The lattice lengths are the unstrained crystal's, and the bare levels the strained film's.", "bare_work_function_eV": 4.93}, "fit": "2 cells of PdCu₃(100) on 1 of YNbO₄(010), with [01-1] along [001], in 26.7 Å² and 80 atoms; the film is strained by +4.2% and −4.5% in the plane and +0.8% along its normal", "values": {"electron_barrier_eV": 0.92, "hole_barrier_eV": 4.26, "work_of_separation_J_per_m2": 0.96, "shortest_distance_across_A": 2.02, "interface_dipole_eV": 0.72}, "standard_errors": {"electron_barrier_eV": 0.13, "hole_barrier_eV": 0.13, "interface_dipole_eV": 0.02, "shortest_distance_across_A": 0.01}, "definitions": {"electron_barrier_eV": "The substrate's conduction edge less the Fermi level.", "hole_barrier_eV": "The Fermi level less the substrate's valence edge.", "work_of_separation_J_per_m2": "The energy to part the interface into two relaxed slabs, with the film still strained.", "shortest_distance_across_A": "The shortest distance between an atom of the substrate and one of the film.", "interface_dipole_eV": "How far joining raises the film's levels against the substrate's, from where a common vacuum level puts them.", "standard_errors": "Rough allowances for tied endings, a field in a slab, charge in r²SCAN's bands or a semimetal's gap on the k-mesh. They aren't statistical, and leave out the method's own error."}, "search": ["the learned potential PET-MAD, with D3's dispersion, relaxed 32 placings of 2 pairs of endings, and has a work of separation of 1.15 J/m² for this one", "YNbO₄ ends, before relaxing and in one cell of its face, in O₂, YNb at 1.0 Å, O₂ at 2.0 Å, O₂ at 2.7 Å", "PdCu₃ ends, before relaxing and in one cell of its face, in PdCu, Cu₂ at 1.8 Å"], "other_endings": ["in the same DFT with PdCu₃ ending in Cu₂, PdCu at 1.8 Å, which ranks 0.01 J/m² behind: electron barrier 0.67 eV, hole barrier 4.51 eV, dipole +0.67 eV and work of separation 0.96 J/m², with a bare work function of 4.63 eV for PdCu₃ and Cu–O nearest across (its joined cell's furthest atom, of O, moved 0.28 Å)", "another pair of endings ties with the first, in this ranking or in the potential's alone, so its values could have come first"], "bonding": "shortest distance across 2.02 Å (Cu–O, the film's atom first); contacts within 1.17 times their covalent radii and 0.7 Å of both atoms' shortest: Cu–O 7.5 per nm² at 2.02 Å, Pd–Y 7.5 per nm² at 3.31–3.32 Å", "structure": {"cell_A": [[5.073, 0.0, 0.0], [0.401, 5.27, 0.0], [0.0, 0.0, 50.4]], "symbols": "O O Y Nb O O O O Nb Y O O O O Y Nb O O O O Nb Y O O O O Y Nb O O O O Nb Y O O O O Y Nb O O O O Nb Y O O Cu Cu Pd Cu Cu Cu Pd Cu Cu Cu Pd Cu Cu Cu Pd Cu Cu Cu Pd Cu Cu Cu Pd Cu Cu Cu Pd Cu Cu Cu Pd Cu", "substrate_atoms": 48, "positions_from_the_learned_potential_A": [[5.23, 4.18, 7.35], [2.79, 1.1, 7.35], [1.47, 2.64, 8.34], [3.8, 0.0, 8.41], [2.98, 4.0, 9.23], [5.03, 1.26, 9.23], [2.44, 1.31, 10.04], [0.5, 3.96, 10.04], [1.27, 0.0, 10.82], [4.01, 2.64, 11.06], [5.13, 0.84, 11.94], [2.88, 4.43, 11.94], [2.66, 1.79, 12.82], [0.27, 3.48, 12.82], [4.21, 5.27, 13.72], [1.47, 2.64, 13.96], [0.31, 1.34, 14.78], [2.63, 3.93, 14.78], [5.17, 3.93, 15.48], [2.84, 1.34, 15.48], [4.01, 2.64, 16.3], [1.27, 0.0, 16.54], [2.81, 3.48, 17.44], [5.2, 1.79, 17.44], [5.4, 4.43, 18.29], [2.61, 0.84, 18.29], [1.47, 2.64, 19.19], [4.21, 5.27, 19.43], [3.05, 3.97, 20.25], [4.97, 1.3, 20.25], [2.43, 1.3, 20.94], [0.51, 3.97, 20.94], [1.27, 0.0, 21.76], [4.01, 2.64, 22.0], [0.07, 0.84, 22.9], [2.86, 4.43, 22.9], [2.67, 1.79, 23.79], [0.27, 3.48, 23.79], [3.8, 0.0, 24.62], [1.47, 2.64, 24.9], [0.25, 1.37, 25.72], [2.68, 3.9, 25.72], [5.24, 3.93, 26.46], [2.77, 1.34, 26.46], [4.0, 2.63, 27.18], [1.67, 5.27, 27.44], [3.0, 3.68, 28.35], [5.01, 1.6, 28.34], [1.46, 2.62, 43.05], [4.0, 2.62, 43.0], [5.37, 3.93, 41.24], [5.17, 1.3, 41.23], [1.46, 2.61, 39.4], [4.0, 2.62, 39.39], [5.37, 3.93, 37.57], [5.17, 1.3, 37.57], [1.46, 2.62, 35.72], [4.0, 2.62, 35.72], [0.3, 3.93, 33.9], [5.17, 1.3, 33.9], [1.47, 2.62, 32.05], [4.0, 2.62, 32.08], [0.31, 3.98, 30.24], [5.16, 1.32, 30.3], [4.2, 5.25, 43.05], [1.66, 5.25, 43.0], [2.63, 1.3, 41.24], [2.83, 3.93, 41.23], [4.2, 5.25, 39.4], [1.66, 5.25, 39.39], [2.63, 1.3, 37.57], [2.83, 3.93, 37.57], [4.2, 5.25, 35.72], [1.66, 5.25, 35.72], [2.63, 1.3, 33.9], [2.83, 3.94, 33.9], [4.2, 5.25, 32.07], [1.66, 5.25, 32.07], [2.62, 1.26, 30.24], [2.84, 3.92, 30.31]], "relaxed_positions_A": [[5.23, 4.18, 7.35], [2.79, 1.1, 7.35], [1.47, 2.64, 8.34], [3.8, 0.0, 8.41], [2.98, 4.0, 9.23], [5.03, 1.26, 9.23], [2.44, 1.31, 10.04], [0.5, 3.96, 10.04], [1.27, 0.0, 10.82], [4.01, 2.64, 11.06], [5.13, 0.84, 11.94], [2.88, 4.43, 11.94], [2.66, 1.79, 12.82], [0.27, 3.48, 12.82], [4.21, 5.27, 13.72], [1.47, 2.64, 13.96], [0.31, 1.34, 14.78], [2.63, 3.93, 14.78], [5.17, 3.93, 15.48], [2.84, 1.34, 15.48], [4.01, 2.64, 16.3], [1.27, 0.0, 16.54], [2.81, 3.48, 17.44], [5.2, 1.79, 17.44], [5.4, 4.43, 18.29], [2.61, 0.84, 18.29], [1.47, 2.64, 19.19], [4.21, 5.27, 19.43], [3.05, 3.97, 20.25], [4.97, 1.3, 20.25], [2.43, 1.3, 20.94], [0.51, 3.97, 20.94], [1.27, 0.0, 21.76], [4.01, 2.64, 22.0], [0.07, 0.84, 22.9], [2.86, 4.43, 22.9], [2.66, 1.78, 23.76], [0.28, 3.49, 23.76], [3.8, -0.0, 24.66], [1.47, 2.63, 24.9], [0.26, 1.36, 25.69], [2.68, 3.91, 25.69], [5.25, 3.93, 26.44], [2.76, 1.33, 26.44], [4.0, 2.63, 27.18], [1.67, 5.27, 27.48], [2.98, 3.65, 28.33], [5.02, 1.61, 28.33], [1.46, 2.62, 43.07], [4.0, 2.62, 43.01], [5.37, 3.94, 41.26], [5.17, 1.3, 41.24], [1.46, 2.62, 39.41], [4.0, 2.62, 39.41], [5.37, 3.94, 37.59], [5.17, 1.3, 37.59], [1.46, 2.62, 35.74], [4.0, 2.62, 35.74], [0.3, 3.94, 33.91], [5.17, 1.3, 33.91], [1.46, 2.62, 32.06], [4.0, 2.62, 32.09], [0.32, 3.99, 30.23], [5.16, 1.33, 30.32], [4.2, 5.26, 43.07], [1.67, 5.26, 43.01], [2.63, 1.3, 41.26], [2.83, 3.94, 41.24], [4.2, 5.25, 39.41], [1.66, 5.25, 39.41], [2.63, 1.3, 37.59], [2.83, 3.94, 37.59], [4.2, 5.26, 35.74], [1.66, 5.26, 35.74], [2.63, 1.3, 33.91], [2.83, 3.94, 33.91], [4.2, 5.26, 32.07], [1.66, 5.26, 32.08], [2.61, 1.25, 30.23], [2.85, 3.91, 30.32]], "largest_force_eV_per_A": 0.044}, "run_times": ["structure search with the learned potential PET-MAD and D3 (80 atoms): 225 s on 16 vCPUs (AMD EPYC).", "r²SCAN+rVV10 potentials and edges of a bulk crystal in our DFT code (12 atoms): 5 s on 16 vCPUs (AMD EPYC).", "HSE06 band edges of a bulk crystal in our DFT code (12 atoms): 24 s on 16 vCPUs (Intel Xeon).", "r²SCAN+rVV10 relaxation of a slab in our DFT code, 5 runs (32 to 80 atoms): 29 to 750 s each on 16 vCPUs (AMD EPYC, Intel Xeon).", "r²SCAN+rVV10 single point of a slab in our DFT code, 5 runs (32 to 80 atoms): 27 to 401 s each on 16 vCPUs (AMD EPYC, Intel Xeon)."]}